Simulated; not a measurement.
{"material": "amorphous Sb₁₉Ge₁₇Ga₁₄S₅₀", "family": "chalcogenide glasses", "design": {"Ge": 17, "As": 0, "Sb": 19, "Si": 0, "Ga": 14, "chalcogens": {"S": 100}}, "nominal_atomic_percent": {"Sb": 19, "Ge": 17, "Ga": 14, "S": 50.0}, "method": "One small cell of this glass, which a learned potential quenched from the melt. r²SCAN-D3 in the DFT code relaxed the atoms without spin, in a cell whose volume the potential had set, and HSE06 was run on the result. A gap lies between a cell's highest filled and lowest empty levels at Γ. The gap without tail states leaves about four orbitals per hundred atoms out of each band. The formation energy is from the elements' crystals, with no correction. The quench is many orders of magnitude faster than any real melt's, and the glass has no hydrogen or pores, so a deposited film may be denser or lighter. This composition may crystallise or unmix when it is really melted. In tests r²SCAN-D3 lowered the potential's resting cells by 20 to 75 meV/atom, so the potential's structures are approximate.", "check_against_measurements": "None of these values has been checked against measurements.", "atoms_in_the_cell": {"Ga": 11, "Ge": 14, "S": 40, "Sb": 15}, "shows_crystalline_order": false, "formation_energy_ev_per_atom": -0.32, "r2scan_gap_ev": 0.892, "r2scan_gap_without_tail_states_ev": 1.598, "hse06_gap_ev": 1.246, "hse06_gap_without_tail_states_ev": 1.997, "relaxation": {"converged": true, "steps": 10, "energy_change_ev": -2.397, "largest_force_left_ev_per_angstrom": 0.028}, "structure_from_the_learned_potential": {"cubic_cell_side_angstrom": 12.678, "positions_angstrom": {"Ga": [[10.505, 11.418, 9.593], [2.409, 8.392, 2.435], [2.821, 1.308, 11.774], [4.599, 11.924, 9.018], [8.158, 11.842, 3.575], [5.167, 6.164, 2.19], [5.929, 8.662, 9.45], [11.585, 0.035, 3.335], [11.122, 7.981, 11.283], [3.537, 2.953, 8.44], [12.524, 6.944, 4.999]], "Ge": [[12.106, 6.463, 1.506], [11.609, 3.109, 4.719], [1.33, 3.687, 5.146], [3.802, 5.279, 10.888], [9.781, 11.403, 0.597], [8.895, 2.096, 9.251], [0.571, 11.18, 12.481], [4.172, 7.563, 11.726], [4.323, 2.887, 4.194], [2.08, 0.982, 2.552], [3.97, 11.461, 4.794], [0.196, 9.125, 7.94], [5.514, 3.751, 11.79], [6.7, 1.996, 10.438]], "S": [[3.034, 6.429, 1.499], [0.178, 8.098, 3.029], [6.149, 8.199, 2.244], [6.409, 7.698, 11.424], [6.649, 10.845, 9.345], [0.361, 7.572, 12.373], [10.434, 0.956, 10.542], [6.555, 4.777, 0.941], [2.971, 2.476, 6.206], [5.052, 5.275, 4.366], [4.153, 2.522, 0.43], [4.174, 5.104, 8.655], [3.54, 11.909, 11.112], [3.281, 11.17, 7.271], [11.692, 10.967, 1.728], [11.652, 7.443, 9.089], [2.205, 3.325, 3.016], [9.52, 6.561, 11.943], [7.65, 1.373, 3.133], [12.301, 3.903, 7.986], [12.596, 11.18, 8.76], [7.056, 0.379, 11.97], [6.622, 7.484, 7.67], [10.074, 11.859, 4.803], [9.274, 4.244, 9.805], [2.402, 10.281, 1.143], [1.852, 2.421, 10.018], [3.591, 8.787, 9.732], [11.288, 2.198, 2.683], [5.338, 1.427, 8.62], [3.292, 9.243, 4.378], [1.774, 5.896, 5.532], [9.915, 10.051, 11.389], [11.789, 8.887, 6.002], [6.356, 10.909, 5.0], [10.928, 5.314, 4.553], [8.044, 10.572, 1.701], [1.017, 0.857, 0.495], [1.01, 12.675, 4.232], [8.623, 8.224, 4.766]], "Sb": [[7.52, 4.946, 4.946], [8.731, 4.627, 2.344], [9.456, 7.312, 1.569], [4.771, 10.778, 0.425], [9.195, 1.296, 0.15], [4.653, 0.264, 2.367], [8.944, 8.333, 7.186], [7.197, 2.08, 5.444], [8.599, 11.21, 7.672], [10.02, 4.713, 7.501], [1.016, 5.798, 8.662], [2.839, 8.693, 7.274], [6.127, 8.414, 4.687], [1.252, 4.656, 11.306], [9.857, 1.899, 6.566]]}}, "structure_relaxed_by_dft": {"cubic_cell_side_angstrom": 12.678, "positions_angstrom": {"Ga": [[10.309, 11.422, 9.384], [2.265, 8.311, 2.55], [2.649, 1.354, 11.693], [4.614, 11.939, 9.2], [8.184, 11.633, 3.531], [5.052, 6.139, 2.414], [5.934, 8.675, 9.673], [11.535, 12.656, 3.417], [11.233, 7.86, 11.246], [3.331, 2.897, 8.606], [12.674, 6.95, 4.907]], "Ge": [[12.252, 6.047, 1.567], [11.686, 3.206, 4.589], [1.357, 3.744, 5.22], [3.596, 5.565, 11.058], [9.725, 11.312, 0.464], [8.683, 2.161, 9.0], [0.55, 11.216, 12.547], [4.108, 7.851, 12.025], [4.509, 2.698, 4.382], [2.106, 0.824, 2.587], [3.972, 11.352, 4.565], [0.241, 9.312, 7.89], [5.208, 3.877, 11.856], [6.703, 2.28, 10.585]], "S": [[2.971, 6.338, 1.671], [0.033, 7.996, 2.872], [6.251, 8.009, 2.293], [6.392, 7.699, 11.604], [6.655, 10.926, 9.635], [0.491, 7.39, 12.304], [10.335, 0.938, 10.3], [6.311, 4.786, 0.988], [2.874, 2.439, 6.347], [5.258, 5.072, 4.479], [3.991, 2.472, 0.375], [3.904, 5.084, 8.776], [3.373, 11.938, 11.122], [3.374, 11.418, 7.403], [11.599, 11.016, 1.681], [11.721, 7.653, 9.01], [2.431, 3.118, 3.183], [9.539, 6.549, 11.715], [7.845, 1.158, 2.999], [0.009, 4.143, 7.784], [12.454, 11.341, 8.629], [6.949, 0.675, 12.165], [6.435, 7.725, 7.716], [10.054, 11.677, 4.803], [9.302, 4.238, 9.57], [2.222, 10.339, 1.351], [1.612, 2.346, 9.966], [3.629, 8.979, 9.87], [11.386, 2.162, 2.644], [5.202, 1.522, 8.87], [3.305, 9.084, 4.405], [1.97, 5.898, 5.325], [10.062, 10.034, 11.287], [11.956, 8.875, 5.928], [6.381, 10.849, 4.849], [11.016, 5.357, 4.359], [8.059, 10.445, 1.584], [0.946, 0.871, 0.553], [0.97, 12.528, 4.228], [8.704, 8.265, 4.903]], "Sb": [[7.8, 4.82, 4.642], [8.621, 4.358, 1.868], [9.625, 7.003, 1.458], [4.549, 10.762, 0.501], [9.316, 1.212, 12.558], [4.676, 0.181, 2.39], [8.789, 8.392, 7.339], [7.672, 1.987, 5.298], [8.251, 11.268, 7.704], [10.3, 4.818, 7.432], [1.202, 6.094, 8.729], [2.955, 8.962, 7.493], [6.215, 8.337, 4.731], [0.984, 4.929, 11.345], [10.31, 2.036, 6.487]]}}, "run_times": ["a learned potential's quench at 0.5 K/ps in LAMMPS, 4 melts to a run, 4 runs (400 atoms): 8,213 to 8,351 s each on 4 vCPUs (AMD EPYC).", "a learned potential's quench of 6 small cells in LAMMPS (80 atoms): 334 s on 4 vCPUs (AMD EPYC).", "r²SCAN-D3 relaxation, 6 runs (78 to 80 atoms): 86 to 287 s each on 16 vCPUs (AMD EPYC, Intel Xeon).", "r²SCAN-D3 single point, 6 runs (78 to 80 atoms): 7 to 19 s each on 16 vCPUs (AMD EPYC, Intel Xeon).", "HSE06 single point, 6 runs (78 to 80 atoms): 17 to 60 s each on 16 vCPUs (AMD EPYC, Intel Xeon)."]}